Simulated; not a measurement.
{"material": "amorphous Si₄₈Y₃₆Ta₁₆ oxynitride with 34% N", "family": "silicate, aluminate and oxynitride glasses", "design": {"Al": 0, "Mg": 0, "Sr": 0, "La": 0, "Y": 36, "Sc": 0, "Ta": 16, "Ti": 0, "nitrogen": 34}, "nominal_atomic_percent": {"Si": 18.29, "Y": 13.72, "Ta": 6.1, "O": 40.85, "N": 21.04}, "method": "One small cell of this glass, which a learned potential quenched from the melt. r²SCAN in the DFT code relaxed the atoms without spin, in a cell whose volume the potential had set, and HSE06 was run on the result. A gap lies between a cell's highest filled and lowest empty levels at Γ, so tail and defect states count. The formation energy is from the elements' crystals and O₂ and N₂ molecules, with no correction. The quench is many orders of magnitude faster than any real melt's, and the glass has no hydrogen or pores, so a deposited film may be denser or lighter. This composition may crystallise, unmix or lose nitrogen when it is really melted.", "check_against_measurements": "None of these values has been checked against measurements.", "atoms_in_the_cell": {"N": 16, "O": 33, "Si": 14, "Ta": 5, "Y": 11}, "shows_crystalline_order": false, "formation_energy_ev_per_atom": -2.603, "r2scan_gap_ev": 2.972, "hse06_gap_ev": 3.939, "relaxation": {"converged": true, "steps": 9, "energy_change_ev": -0.211, "largest_force_left_ev_per_angstrom": 0.057}, "structure_from_the_learned_potential": {"cubic_cell_side_angstrom": 10.157, "positions_angstrom": {"N": [[0.316, 9.238, 4.81], [7.262, 8.393, 1.491], [2.854, 5.173, 3.655], [1.149, 4.18, 6.045], [8.227, 7.273, 9.138], [6.416, 5.421, 8.233], [2.377, 7.278, 5.874], [6.497, 1.396, 9.699], [1.01, 1.651, 7.371], [4.336, 4.891, 6.449], [4.441, 4.016, 9.962], [9.174, 3.898, 7.678], [5.473, 8.702, 9.598], [1.571, 3.853, 8.926], [3.132, 9.928, 7.89], [1.905, 4.088, 1.194]], "O": [[3.77, 1.352, 9.813], [2.47, 0.532, 5.378], [6.096, 0.094, 7.161], [7.771, 5.828, 2.814], [5.092, 7.449, 6.833], [2.639, 9.052, 0.595], [1.911, 7.829, 2.811], [9.575, 4.726, 0.262], [8.484, 1.518, 2.822], [2.176, 2.574, 3.469], [0.635, 8.387, 8.392], [5.886, 3.324, 2.104], [9.676, 6.619, 5.287], [5.704, 7.261, 3.336], [3.72, 2.216, 6.946], [2.963, 6.163, 9.583], [7.468, 3.444, 4.118], [8.69, 1.662, 5.455], [7.935, 8.252, 4.188], [8.896, 10.01, 8.919], [7.179, 4.212, 0.016], [4.783, 3.046, 4.726], [6.285, 2.914, 6.932], [0.156, 9.481, 1.146], [10.065, 2.12, 0.306], [6.756, 5.714, 5.567], [4.936, 0.683, 1.892], [4.108, 9.17, 4.135], [8.595, 8.578, 6.715], [6.363, 0.784, 4.402], [0.108, 4.074, 3.273], [5.862, 6.38, 0.502], [1.957, 0.142, 2.891]], "Si": [[1.568, 9.106, 1.829], [0.626, 3.578, 0.178], [1.771, 4.06, 2.913], [9.162, 8.491, 8.29], [5.694, 5.934, 6.788], [0.771, 3.365, 7.489], [4.842, 3.226, 6.343], [6.79, 7.704, 10.126], [7.599, 1.792, 4.22], [9.273, 8.158, 5.239], [7.296, 7.385, 2.877], [5.757, 5.016, 9.742], [2.819, 4.6, 9.926], [2.559, 1.066, 6.936]], "Ta": [[2.579, 5.362, 5.511], [4.995, 0.133, 8.717], [8.343, 5.17, 8.873], [2.17, 8.68, 4.574], [5.193, 2.215, 0.655]], "Y": [[5.983, 8.877, 5.359], [4.627, 8.61, 1.757], [2.852, 7.715, 8.124], [7.81, 1.588, 7.6], [8.326, 0.257, 0.963], [1.197, 0.314, 9.394], [0.549, 1.324, 4.39], [8.305, 3.843, 2.011], [5.588, 4.884, 3.732], [9.029, 4.657, 5.284], [3.987, 1.277, 3.759]]}}, "structure_relaxed_by_dft": {"cubic_cell_side_angstrom": 10.157, "positions_angstrom": {"N": [[0.293, 9.253, 4.763], [7.251, 8.37, 1.475], [2.896, 5.119, 3.699], [1.174, 4.16, 6.019], [8.219, 7.301, 9.101], [6.418, 5.401, 8.229], [2.346, 7.276, 5.861], [6.479, 1.373, 9.71], [1.025, 1.676, 7.428], [4.321, 4.883, 6.46], [4.438, 3.972, 9.965], [9.209, 3.964, 7.689], [5.466, 8.711, 9.611], [1.581, 3.908, 8.929], [3.128, 9.923, 7.888], [1.903, 4.185, 1.195]], "O": [[3.726, 1.336, 9.83], [2.456, 0.553, 5.375], [6.135, 0.099, 7.19], [7.774, 5.81, 2.812], [5.117, 7.441, 6.834], [2.607, 9.034, 0.601], [1.919, 7.82, 2.822], [9.551, 4.776, 0.252], [8.498, 1.503, 2.828], [2.234, 2.553, 3.373], [0.608, 8.414, 8.385], [5.869, 3.286, 2.092], [9.659, 6.641, 5.361], [5.696, 7.246, 3.333], [3.742, 2.187, 7.002], [3.042, 6.174, 9.548], [7.467, 3.44, 4.102], [8.718, 1.7, 5.449], [7.931, 8.228, 4.173], [8.871, 10.046, 8.934], [7.185, 4.195, 0.004], [4.796, 3.018, 4.762], [6.283, 2.91, 6.961], [0.141, 9.485, 1.169], [10.076, 2.195, 0.368], [6.754, 5.706, 5.558], [4.925, 0.626, 1.886], [4.11, 9.169, 4.159], [8.577, 8.645, 6.7], [6.389, 0.779, 4.406], [0.124, 3.999, 3.272], [5.889, 6.36, 0.47], [1.975, 0.122, 2.891]], "Si": [[1.556, 9.099, 1.844], [0.634, 3.652, 0.175], [1.79, 4.049, 2.903], [9.143, 8.543, 8.281], [5.695, 5.921, 6.78], [0.791, 3.4, 7.492], [4.837, 3.209, 6.368], [6.783, 7.689, 10.104], [7.617, 1.797, 4.227], [9.265, 8.175, 5.242], [7.278, 7.358, 2.871], [5.743, 4.978, 9.723], [2.849, 4.624, 9.923], [2.546, 1.069, 6.939]], "Ta": [[2.593, 5.352, 5.53], [4.982, 0.118, 8.692], [8.338, 5.199, 8.876], [2.148, 8.686, 4.585], [5.156, 2.166, 0.64]], "Y": [[5.978, 8.854, 5.366], [4.585, 8.609, 1.784], [2.803, 7.705, 8.098], [7.82, 1.612, 7.587], [8.295, 0.224, 0.98], [1.232, 0.347, 9.427], [0.56, 1.378, 4.295], [8.29, 3.809, 1.987], [5.563, 4.838, 3.735], [9.023, 4.675, 5.263], [4.027, 1.258, 3.762]]}}, "run_times": ["a learned potential's quench at 7 K/ps in LAMMPS, 4 melts to a run, 4 runs (401 to 402 atoms): 4,578 to 5,426 s each on 4 vCPUs (AMD EPYC).", "a learned potential's quench of 6 small cells in LAMMPS (79 atoms): 362 s on 4 vCPUs (AMD EPYC).", "r²SCAN relaxation, 6 runs (79 to 81 atoms): 38 to 47 s each on 16 vCPUs (AMD EPYC).", "r²SCAN single point, 6 runs (79 to 81 atoms): 7 to 25 s each on 16 vCPUs (AMD EPYC, Intel Xeon).", "HSE06 single point, 6 runs (79 to 81 atoms): 16 to 26 s each on 16 vCPUs (AMD EPYC, Intel Xeon)."]}